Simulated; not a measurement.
{"material": "P-62m Pd₂Si(0001) on Pnma SrZnO₂(001)", "family": "metals on semiconductors and insulators", "design": {"substrate": "SrZnO2", "film": "Pd2Si", "fit": 1}, "method": "One abrupt interface between two stoichiometric slabs in vacuum, at 0 K, with the film strained to the substrate. Indices are on the axes of each space group's standard setting. Each crystal was relaxed beforehand in r²SCAN+rVV10 in VASP. The learned potential PET-MAD ranked its faces and endings, and with D3 chose the arrangement, and but for magnetic metals and some other magnets set the film's thinning and inner displacements and each slab's far face, which DFT holds as they are. r²SCAN+rVV10 in our DFT code (PAW, 480 eV, dipole correction) relaxed up to 6 Å on each side of the interface, and the same atoms of each slab alone, for up to three pairs of endings. The values are those of the pair with the highest work of separation less the cost of its two cuts, which is the potential's less what the bare slabs gain in DFT. Band edges are those of the unstrained bulk crystals in HSE06, plus any spin–orbit shift from r²SCAN in VASP, lined up by the atoms' potentials in each slab's middle, and followed to the interface along any field there.", "check_against_measurements": {"summary": "The barriers were compared with published measurements on 249 pairs, whatever face was measured and with a pair's two barriers related by its measured gap, and were 0.45 eV off for electrons and 0.53 for holes (root mean square), with the largest misses on wide gaps. Their differences between two substrates under one metal beat predicting none, though for electrons only narrowly without the gaps of over 5 eV, but those between two metals on one substrate didn't: they were 0.44 eV off against 0.38, though 70% of those measured at 0.2 eV or more had the right sign. The works were compared with those of 62 pairs, mostly from liquid drops on ceramics or glass and then raised by 28% (the median by which the solid metals' calculated surface energies exceed their liquids' measured surface tensions), and were 0.76 J/m² too high on average, most of all on nitrides, SiC and diamond, and their differences were worse than predicting none (1.04 against 0.54 J/m²). The dipole is unchecked. Where two metals' barriers were calculated to differ by 0.65 eV or more, the measured difference was typically a third of that, so a ranking of metals is the calculation's, and may not hold in real contacts. The 25 electron barriers that were calculated at 0.6 eV or less, with 1.5 eV or more for holes, were 0.5 eV too low on average. About a fifth of the library was added after this comparison: most of its magnets, ordered alloys and semimetals, every crystal of over 24 atoms, and those with Pr, Nd or a noble gas. Eleven electron barriers with those metals, seven of them Cr's, were then 0.77 eV off, or 0.43 without Cr on BN, which was 2.2 eV too low. Three more were stopped unfinished.", "properties": {"electron barrier": {"bar": "missed, with an error in a change of substrate of 0.63 eV, against a bar of 0.40 and 1.31 for predicting no change", "least_change_taken_as_resolved": "0.65 eV"}, "hole barrier": {"bar": "missed, with an error in a change of substrate of 0.80 eV, against a bar of 0.40 and 1.71 for predicting no change", "least_change_taken_as_resolved": "0.8 eV"}}, "failed": {"a barrier's change between two metals on one substrate": "an error of 0.44 eV, against a bar of 0.40 and 0.38 for predicting no change", "work of separation": "an error in a change of 1.04 J/m², against a bar of 0.45 and 0.54 for predicting no change"}}, "known_limit": "Against measurements of liquid metals on crystals with a gap, this method's works of separation did worse than predicting no change. They are those of ideal, clean faces, and can be many times the measured ones, above all on diamond, SiC and nitrides.", "warnings": ["Nothing tests how far the two crystals would react in time, or whether this interface could be grown. Other faces, endings or oxygen contents can give very different values."], "caution": "Some of these results are doubtful; see the notes after them.", "substrate": {"formula": "SrZnO2", "space_group": "Pnma", "lattice_lengths_A": [5.791, 3.333, 11.318], "face": "(001)", "cells_in_the_ending": 1, "outer_planes_before_relaxing": "O, SrZn at 1.0 Å, O₂ at 2.4 Å", "on_the_relaxed_bare_face": "each element's outermost atom lies at a depth of 0.0 Å for O, 0.7 Å for Zn and 1.0 Å for Sr", "hse06_gap_eV": 3.86, "r2scan_rvv10_gap_without_spin_orbit_coupling_eV": 2.74, "spin_orbit_coupling_included": true, "bare_ionisation_energy_eV": 6.43, "bare_electron_affinity_eV": 2.57}, "film": {"formula": "Pd2Si", "space_group": "P-62m", "lattice_lengths_A": [6.466, 6.466, 3.492], "face": "(0001)", "cells_in_the_ending": 1, "outer_planes_before_relaxing": "Pd₃Si₂, Pd₃Si at 1.7 Å", "on_the_relaxed_bare_face": "each element's outermost atom lies at a depth of 0.0 Å for Pd and 0.3 Å for Si", "note": "The lattice lengths are the unstrained crystal's, and the bare levels the strained film's.", "bare_work_function_eV": 4.51}, "fit": "1 cell of Pd₂Si(0001) on 2 of SrZnO₂(001), with [11-20] along [010], in 38.6 Å² and 100 atoms; the film is strained by +3.4% and +3.1% in the plane and −6.2% along its normal", "values": {"electron_barrier_eV": 0.1, "hole_barrier_eV": 3.75, "work_of_separation_J_per_m2": 1.68, "shortest_distance_across_A": 1.78, "interface_dipole_eV": 1.83}, "standard_errors": {"work_of_separation_J_per_m2": 0.01, "electron_barrier_eV": 0.31, "hole_barrier_eV": 0.31, "interface_dipole_eV": 0.25, "shortest_distance_across_A": 0.04}, "definitions": {"electron_barrier_eV": "The substrate's conduction edge less the Fermi level.", "hole_barrier_eV": "The Fermi level less the substrate's valence edge.", "work_of_separation_J_per_m2": "The energy to part the interface into two relaxed slabs, with the film still strained.", "shortest_distance_across_A": "The shortest distance between an atom of the substrate and one of the film.", "interface_dipole_eV": "How far joining raises the film's levels against the substrate's, from where a common vacuum level puts them.", "standard_errors": "Rough allowances for tied endings, a field in a slab, charge in r²SCAN's bands or a semimetal's gap on the k-mesh. They aren't statistical, and leave out the method's own error."}, "search": ["the learned potential PET-MAD, with D3's dispersion, relaxed 32 placings of 2 pairs of endings, and has a work of separation of 1.99 J/m² for this one", "SrZnO₂ ends, before relaxing and in one cell of its face, in O, SrZn at 1.0 Å, O₂ at 2.4 Å", "Pd₂Si ends, before relaxing and in one cell of its face, in Pd₃Si₂, Pd₃Si at 1.7 Å"], "other_endings": ["in the same DFT with Pd₂Si ending in Pd₃Si, Pd₃Si₂ at 1.7 Å, which ranks 0.04 J/m² behind: electron barrier 0.59 eV, hole barrier 3.27 eV, dipole +1.52 eV and work of separation 1.66 J/m², with a bare work function of 4.69 eV for Pd₂Si and Si–O nearest across (its joined cell's furthest atom, of O, moved 0.35 Å)", "another pair of endings ties with the first, in this ranking or in the potential's alone, so its values could have come first"], "bonding": "shortest distance across 1.78 Å (Si–O, the film's atom first); contacts within 1.17 times their covalent radii and 0.7 Å of both atoms' shortest: Si–O 5.2 per nm² at 1.78 Å, Pd–Zn 2.6 per nm² at 2.87 Å, Pd–Sr 10.4 per nm² at 3.11–3.27 Å", "structure": {"cell_A": [[-6.666, 0.0, 0.0], [-3.333, -5.791, 0.0], [0.0, 0.0, 48.0]], "symbols": "O Zn Sr O O Sr Zn O O Zn Sr O O Sr Zn O O Zn Sr O O Sr Zn O O Zn Sr O O Sr Zn O O Zn Sr O O Sr Zn O O Zn Sr O O Sr Zn O O Zn Sr O O Sr Zn O O Zn Sr O O Sr Zn O Pd Pd Pd Si Pd Pd Pd Si Si Pd Pd Pd Si Pd Pd Pd Si Si Pd Pd Pd Si Pd Pd Pd Si Si Pd Pd Pd Si Pd Pd Pd Si Si", "substrate_atoms": 64, "positions_from_the_learned_potential_A": [[-4.17, -1.38, 6.83], [-5.83, -1.85, 7.53], [-4.17, -4.91, 7.79], [-5.83, -3.35, 8.83], [-5.83, -0.37, 9.16], [-4.17, -1.89, 10.27], [-5.83, -4.69, 10.39], [-4.16, -4.3, 11.37], [-5.83, -1.5, 12.26], [-4.17, -1.18, 13.27], [-5.83, -4.01, 13.29], [-4.17, -5.5, 14.54], [-4.17, -2.61, 14.72], [-5.83, -1.11, 15.97], [-4.17, -4.08, 15.99], [-5.83, -4.4, 17.0], [-4.17, -1.39, 17.92], [-5.83, -1.71, 18.93], [-4.17, -4.68, 18.95], [-5.83, -3.19, 20.2], [-5.83, -0.29, 20.38], [-4.17, -1.78, 21.63], [-5.83, -4.61, 21.64], [-4.17, -4.29, 22.66], [-5.83, -1.44, 23.62], [-4.16, -1.09, 24.57], [-5.84, -3.93, 24.59], [-4.19, -5.44, 25.9], [-4.11, -2.56, 26.0], [-5.8, -1.22, 27.26], [-4.12, -4.01, 27.32], [-5.87, -3.72, 28.18], [-0.83, -1.38, 6.83], [-2.5, -1.85, 7.53], [-7.5, -4.91, 7.79], [-2.5, -3.35, 8.83], [-2.5, -0.37, 9.16], [-7.5, -1.89, 10.27], [-9.16, -4.69, 10.39], [-7.5, -4.3, 11.37], [-2.5, -1.5, 12.26], [-0.83, -1.18, 13.27], [-2.5, -4.01, 13.29], [-7.5, -5.5, 14.54], [-7.5, -2.61, 14.72], [-2.5, -1.11, 15.97], [-7.5, -4.08, 15.99], [-9.17, -4.4, 17.0], [-0.83, -1.39, 17.92], [-2.5, -1.71, 18.93], [-7.5, -4.68, 18.95], [-2.5, -3.19, 20.2], [-2.5, -0.29, 20.38], [-7.5, -1.78, 21.63], [-9.17, -4.61, 21.64], [-7.5, -4.29, 22.66], [-2.5, -1.44, 23.59], [-0.84, -1.09, 24.57], [-2.5, -3.96, 24.57], [-7.48, -5.44, 25.9], [-7.55, -2.56, 26.01], [-2.48, -1.03, 27.17], [-7.6, -4.02, 27.32], [-9.2, -4.7, 28.23], [-5.09, -1.28, 41.09], [-4.69, -4.92, 41.1], [-8.02, -3.44, 41.1], [-2.6, -1.28, 41.17], [-0.75, -1.28, 39.55], [-3.52, -2.89, 39.56], [-6.86, -5.47, 39.55], [-9.27, -5.14, 39.76], [-5.93, -3.21, 39.75], [-5.19, -1.29, 37.93], [-4.63, -4.82, 37.93], [-7.96, -3.54, 37.93], [-2.6, -1.28, 37.97], [-0.8, -1.28, 36.33], [-3.5, -2.84, 36.33], [-6.83, -5.51, 36.33], [-9.27, -5.14, 36.33], [-5.93, -3.21, 36.33], [-5.2, -1.29, 34.7], [-4.63, -4.81, 34.7], [-7.96, -3.54, 34.7], [-2.6, -1.28, 34.7], [-0.82, -1.28, 33.07], [-3.48, -2.85, 33.08], [-6.82, -5.51, 33.07], [-9.26, -5.15, 33.11], [-5.93, -3.21, 33.11], [-5.23, -1.31, 31.48], [-4.65, -4.77, 31.38], [-7.99, -3.58, 31.4], [-2.6, -1.29, 31.44], [-0.78, -1.3, 29.9], [-3.52, -2.72, 29.82], [-6.88, -5.62, 29.88], [-9.3, -5.09, 29.95], [-5.95, -3.28, 29.88]], "relaxed_positions_A": [[-4.17, -1.38, 6.83], [-5.83, -1.85, 7.53], [-4.17, -4.91, 7.79], [-5.83, -3.35, 8.83], [-5.83, -0.37, 9.16], [-4.17, -1.89, 10.27], [-5.83, -4.69, 10.39], [-4.16, -4.3, 11.37], [-5.83, -1.5, 12.26], [-4.17, -1.18, 13.27], [-5.83, -4.01, 13.29], [-4.17, -5.5, 14.54], [-4.17, -2.61, 14.72], [-5.83, -1.11, 15.97], [-4.17, -4.08, 15.99], [-5.83, -4.4, 17.0], [-4.17, -1.39, 17.92], [-5.83, -1.71, 18.93], [-4.17, -4.68, 18.95], [-5.83, -3.19, 20.2], [-5.83, -0.29, 20.38], [-4.17, -1.78, 21.63], [-5.83, -4.61, 21.64], [-4.17, -4.29, 22.66], [-5.84, -1.47, 23.6], [-4.15, -1.14, 24.57], [-5.84, -3.97, 24.61], [-4.2, -5.47, 25.89], [-4.11, -2.59, 25.99], [-5.82, -1.23, 27.23], [-4.14, -4.03, 27.34], [-5.87, -3.67, 28.17], [-0.83, -1.38, 6.83], [-2.5, -1.85, 7.53], [-7.5, -4.91, 7.79], [-2.5, -3.35, 8.83], [-2.5, -0.37, 9.16], [-7.5, -1.89, 10.27], [-9.16, -4.69, 10.39], [-7.5, -4.3, 11.37], [-2.5, -1.5, 12.26], [-0.83, -1.18, 13.27], [-2.5, -4.01, 13.29], [-7.5, -5.5, 14.54], [-7.5, -2.61, 14.72], [-2.5, -1.11, 15.97], [-7.5, -4.08, 15.99], [-9.17, -4.4, 17.0], [-0.83, -1.39, 17.92], [-2.5, -1.71, 18.93], [-7.5, -4.68, 18.95], [-2.5, -3.19, 20.2], [-2.5, -0.29, 20.38], [-7.5, -1.78, 21.63], [-9.17, -4.61, 21.64], [-7.5, -4.29, 22.66], [-2.5, -1.47, 23.55], [-0.86, -1.14, 24.58], [-2.51, -4.01, 24.59], [-7.47, -5.48, 25.88], [-7.57, -2.6, 26.0], [-2.49, -1.08, 27.19], [-7.59, -4.07, 27.34], [-9.21, -4.71, 28.21], [-5.07, -1.28, 41.12], [-4.68, -4.92, 41.12], [-8.0, -3.44, 41.12], [-2.58, -1.28, 41.19], [-0.74, -1.28, 39.58], [-3.51, -2.89, 39.58], [-6.84, -5.47, 39.58], [-9.25, -5.14, 39.79], [-5.92, -3.21, 39.78], [-5.18, -1.29, 37.95], [-4.61, -4.82, 37.95], [-7.95, -3.54, 37.95], [-2.59, -1.28, 37.99], [-0.79, -1.28, 36.36], [-3.48, -2.84, 36.36], [-6.81, -5.51, 36.36], [-9.25, -5.14, 36.36], [-5.91, -3.21, 36.36], [-5.18, -1.29, 34.72], [-4.62, -4.81, 34.72], [-7.94, -3.54, 34.72], [-2.58, -1.28, 34.72], [-0.81, -1.28, 33.06], [-3.47, -2.86, 33.06], [-6.8, -5.51, 33.05], [-9.24, -5.16, 33.14], [-5.92, -3.2, 33.13], [-5.21, -1.31, 31.47], [-4.64, -4.78, 31.33], [-7.98, -3.57, 31.35], [-2.58, -1.29, 31.43], [-0.73, -1.3, 29.9], [-3.53, -2.72, 29.82], [-6.89, -5.62, 29.87], [-9.29, -5.08, 29.95], [-5.94, -3.29, 29.91]], "largest_force_eV_per_A": 0.02}, "notes_on_the_results": {"warnings": ["The Fermi level has reached r²SCAN's own conduction band, whose carriers hold it back, so the barriers are less sure. The edges are read just behind the relaxed atoms."]}, "run_times": ["structure search with the learned potential PET-MAD and D3 (100 atoms): 185 s on 16 vCPUs (AMD EPYC).", "r²SCAN+rVV10 potentials and edges of a bulk crystal in our DFT code (16 atoms): 10 s on 16 vCPUs (Intel Xeon).", "HSE06 band edges of a bulk crystal in our DFT code (16 atoms): 8 s on 16 vCPUs (AMD EPYC).", "r²SCAN+rVV10 relaxation of a slab in our DFT code, 5 runs (36 to 100 atoms): 59 to 494 s each on 16 vCPUs (AMD EPYC, Intel Xeon).", "r²SCAN+rVV10 single point of a slab in our DFT code, 5 runs (36 to 100 atoms): 39 to 636 s each on 16 vCPUs (AMD EPYC, Intel Xeon)."]}